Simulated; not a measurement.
{"property": "how strain changes a point defect's energies", "host": "α-Al2O3", "formula": "Al2O3", "defect": "S on a site of O", "symbol": "S_O", "method": "Plane-wave PAW DFT, in a supercell of 190 sites with one k-point away from Γ, Gaussian smearing of 0.01 eV and no symmetry, at 0 K and without vibrations, dispersion or spin–orbit coupling. Each charge starts from its own lowest site, structure and spin, which a search of many sites, rebonded shapes and random moves had found in r²SCAN and HSE06, without strain. HSE06 relaxed the atoms to 0.005 eV/Å without strain, and to 0.01 at each strain of the series. DD-r²SCAN and r²SCAN each moved the atoms again, without strain. Each method has its own lattice and elastic constants, and its cutoff's middle is 510 eV in HSE06, 570 eV in DD-r²SCAN and 570 eV in r²SCAN. DD-r²SCAN is a dielectric-dependent global hybrid on r²SCAN, whose 32.2% of exact exchange is the inverse of r²SCAN's optical permittivity. G₀W₀ gives only the slope of the host's gap, on r²SCAN's orbitals and lattice and among 4×4×4 k-points. Each relaxed cell was searched for lower electronic states. A strained one starts from the unstrained structure and magnetic order, so another form may come lower under strain. Dipoles come from the stress less the perfect supercell's, averaged over the defect's own symmetry.", "known_error": "Against measurements, and as a share of their mean size, HSE06 missed the volumes of 12 dopants in Si, Ge, GaAs and diamond by 20% on average, the pressure shifts of 16 levels in Si, Ge, GaAs and InP by 19%, and the traceless dipoles of 6 defects in Si and diamond by 26%, with every clear sign right. Most of those levels' shifts are largely the band's own. No other host was checked, and so no oxide or nitride.", "definitions": "Strain and stress are positive in tension. The conventional cell's a lies along x and its b in the plane of x and y, and tensors are listed as xx, yy, zz, yz, xz and xy. The elastic dipole is minus the formation energy's slope in the strain, with the atoms' chemical potentials fixed. The relaxation volume is that energy's slope in the pressure, where 1 Å³ is 6.24 meV/GPa. It's the crystal's change of volume at a fixed number of sites. An atom's listed neighbours are only its nearest, and may leave out bonds that are over about a tenth longer. Under biaxial strain the crystal is a film on the named plane with a free face, and under uniaxial stress a bar along the named direction with free sides, both by linear elasticity. Slopes are for the printed orientation under each equivalent plane or direction. The series takes at each sign the one that lowers the energy most, as if the defect could turn. The values hold only for the printed form and its copies under the host's symmetry. Any form on an unlike site or along an unlike bond wasn't strained, though it can lie close in energy and have slopes of the other sign.", "notes": ["By the search it can also take the charge +4 and +5, at which it wasn't strained."], "host_crystal": {"space_group": "R-3c", "a_b_c_Å": {"HSE06": [4.753, 4.753, 12.98], "DD-r²SCAN": [4.719, 4.719, 12.89], "r²SCAN": [4.759, 4.759, 12.996]}, "volume_per_atom_Å3": {"HSE06": 8.46, "DD-r²SCAN": 8.29, "r²SCAN": 8.5}, "bulk_modulus_GPa": {"HSE06": 258, "DD-r²SCAN": 277, "r²SCAN": 255}, "elastic_constants_in_HSE06_GPa": {"C11": 500, "C12": 166, "C13": 121, "C14": 21, "C24": -21, "C33": 503, "C44": 150, "C56": 21, "C66": 167}, "band_gap_eV": {"HSE06": 8.17, "DD-r²SCAN": 10.51, "r²SCAN": 7.15}, "gap_under_pressure_meV_per_GPa": {"HSE06": 51.3, "DD-r²SCAN": 50.2, "r²SCAN": 49.6, "G₀W₀": 56.8}}, "states": [{"charge": 0, "net_spin_μB": 0, "structure_in_HSE06": {"point_group_within_0.1_Å": "2", "in_words": "One S has 4 Al at 2.10 to 2.18 Å, and lies on a site of O, which in the perfect crystal has 4 neighbours at a mean 1.91 Å. The host's other largest moves are Al by 0.30 Å and Al by 0.30 Å.", "nearest_atoms_Å": ["S 0.00 0.00 0.00", "Al -0.90 -1.63 -0.96", "Al 1.86 -0.03 0.96", "Al -0.86 1.41 -1.42", "Al -0.79 1.45 1.42"]}, "Bader_charges_and_volumes_in_HSE06": "S -1.63 e and 18.2 Å³; the perfect host's Al +2.59 e and 3.1 Å³; the perfect host's O -1.72 e and 12.0 Å³", "elastic_dipole_eV": {"HSE06": [23.1, 21.9, 21.2, 3.6, 6.2, 1.1], "DD-r²SCAN": [24.7, 23.4, 22.7, 3.9, 6.7, 1.1], "r²SCAN": [23.2, 22.0, 21.3, 3.6, 6.3, 1.1]}, "relaxation_volume_Å3": {"HSE06": 13.7, "DD-r²SCAN": 13.6, "r²SCAN": 13.9}, "slopes_of_the_formation_energy": {"meV_per_%_of_biaxial_strain": {"(0 0 1)": {"HSE06": -348, "DD-r²SCAN": -372, "r²SCAN": -351}}, "meV_per_%_of_strain_under_uniaxial_stress": {"[1 0 0], [1 1 0]": {"HSE06": -123, "DD-r²SCAN": -132, "r²SCAN": -125}, "[0 1 0]": {"HSE06": -120, "DD-r²SCAN": -130, "r²SCAN": -122}}}}], "agreement_of_the_methods": "Each of the defect's volumes and slopes has 3 methods. Of the 4 that aren't close to zero, they agree on every sign, and their range is a median 6% of the largest size.", "series_in_HSE06": {"hydrostatic_pressure": {"volume_change_%": [-1.5, 0.0, 1.5], "pressure_GPa": [3.99, 0.0, -3.74], "band_gap_eV": [8.369, 8.17, 7.973], "charge_0": {"change_in_formation_energy_meV": [335, 0, -327], "mean_distance_from_S_to_its_4_nearest_Al_Å": [2.128, 2.138, 2.148]}}, "biaxial_strain_on_(0 0 1)": {"strain_%": [-2.0, -1.0, 0.0, 1.0, 2.0], "stress_GPa": [-13.01, -6.29, 0.0, 5.88, 11.37], "volume_change_per_unit_strain": 1.52, "band_gap_eV": [8.594, 8.408, 8.17, 7.843, 7.519], "charge_0": {"change_in_formation_energy_meV": [711, 352, 0, -345, -683], "mean_distance_from_S_to_its_4_nearest_Al_Å": [2.116, 2.127, 2.138, 2.15, 2.161]}}, "uniaxial_stress_along_[1 0 0]_unless_another_is_named": {"strain_%": [-1.0, 0.0, 1.0], "stress_GPa": [-4.3, 0.0, 4.23], "volume_change_per_unit_strain": 0.53, "band_gap_eV": [8.242, 8.17, 8.053], "charge_0": {"direction": ["[0 1 0]", null, "[1 0 0]"], "change_in_formation_energy_meV": [120, 0, -122], "mean_distance_from_S_to_its_4_nearest_Al_Å": [2.133, 2.138, 2.141]}}}, "run_times": ["HSE06 relaxation and search for lower states of the perfect supercell, in the DFT code (190 atoms): 35 s on one H200.", "HSE06 relaxation and search for lower states, in the DFT code (190 atoms): 24 s on one H100.", "HSE06 relaxations and searches for lower states under strain of the perfect supercell, in the DFT code (190 atoms): 43 s on one H100.", "HSE06 relaxations and searches for lower states under strain of the perfect supercell, in the DFT code, 3 runs (190 atoms): 38 to 74 s each on one H200.", "HSE06 relaxations and searches for lower states under strain, in the DFT code (190 atoms): 141 s on one H100.", "DD-r²SCAN relaxation and search for lower states of the perfect supercell, in the DFT code (190 atoms): 36 s on one H200.", "DD-r²SCAN relaxation and search for lower states, in the DFT code (190 atoms): 34 s on one H100.", "r²SCAN relaxation and search for lower states of the perfect supercell, in the DFT code (190 atoms): 118 s on 8 vCPUs (AMD EPYC).", "r²SCAN relaxation and search for lower states, in the DFT code (190 atoms): 178 s on 8 vCPUs (AMD EPYC 9755)."]}